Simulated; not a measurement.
{"reaction": "CrO2Cl2 + N2H4 → CrO(NH2NH)(OH)Cl2", "what": "Addition in the gas: the H–NH2NH bond of N2H4 adds across Cr=O, with NH2NH going to Cr.", "about": "One reaction of two uncharged molecules in the gas. The first is a precursor for atomic layer or chemical vapour deposition, a fragment of one or the product of its earlier exchanges, and the other a co-reactant, etchant, by-product or radical that it may meet. Such reactions run where doses overlap, and are only analogues of those on a surface. The reaction was listed by rule, so the same pair may react faster in another way, and its molecules may never have been made. Each is taken as a monomer, though some, such as BH3 and many of Al's, dimerise. Formulas show which atoms are joined, and no multiple bonds.", "method": {"program": "PySCF 2.15.1, in Gaussian basis sets with density fitting. Elements beyond Kr have scalar-relativistic core potentials, and lighter ones no relativity.", "search": "The learned potential OrbMol-v2 searched each molecule's shapes, conformers and spins. It sought the path from random guesses with the bonds half made, and by drawing the free molecules together, and followed each saddle down on both sides. Isomers of one complex are taken to interconvert freely.", "structures": "The lowest few forms of each molecule and the lowest path's saddles were relaxed in ωB97X-D3(BJ), in def2-TZVP with def2-SVP on C and H. So were that path's intermediates, and the reactants' complex and the deepest one where the potential binds them by over 34 kJ/mol, in one whole spin. That functional also gave the harmonic vibrations (by finite differences), the dipoles, the Mayer bond orders and the Hirshfeld charges, whose free atoms are spherical, spin-restricted Hartree–Fock ones.", "energies": "Single points on those structures in def2-TZVPD, with no counterpoise correction. ωB97M-V is the main method, and each molecule has the spin that is lowest in it. Open shells are unrestricted, and so is a singlet saddle, pair's complex or molecule with a partly filled d shell, where ωB97X-D3(BJ) finds that lower. Those states were tested for stability only in that functional, from which the others start. The d⁰ molecules of Cr, Ru and Os were tested too, unless a doubt says otherwise, but are taken as open shells only where all four functionals prefer that by 8 kJ/mol or more, since exact exchange favours it. Other singlet molecules are restricted and untested. r²SCAN has no exact exchange, and usually puts barriers too low. Spin–orbit coupling is left out, but for the levels of free O, OH and halogen atoms, which are from separate first-order PBE0 runs in our DFT code.", "thermal_terms": "Ideal gases at 1 bar, of rigid rotors with unscaled harmonic vibrations, each in one conformer. The entropy of modes under about 100 cm⁻¹ is damped by Grimme's formula. All the methods share these terms."}, "known_errors": ["Against measurements on small molecules, ωB97M-V missed three of our five marks. Its reaction enthalpies are off by 7 kJ/mol on average (8%) in 27 cases with no transition metal, which passed, and by 20 (24%) in 14 with one, which missed. Its 16 rates of abstraction are off threefold on average, which passed. Its 12 other rates are off twentyfold, and their changes between like cases by 106%, which missed. The worst are its only two of transition metals: Ti(NMe2)4 with NH3 is ten million times too slow, for no known reason, and Fe(CO)4 with H2, which changes spin, 20,000 times too fast. Its 20 activation energies are off by 7 kJ/mol (42%), which missed. In that order CCSD(T), which lacks that Ti case, is off by 6%, 16%, elevenfold, eightfold and 21%. Four more cases have no calculated rate. Nearly all the rates are of silanes and germanes, and none is of Mo, W, Ru, Rh or Ir, nor of an exchange between centres, a silylation, an addition to an oxo or a transfer of O.", "In 47 random cases with a rate, most of them small, a separate search from other random starts gave one over ten times higher in 1 (2%), by 300,000 times, and over ten times lower in 2.", "DFT refines only the potential's lowest saddle for a stage, unless that fails. "], "molecules": {"CrO2Cl2": {"spin": "singlet", "charges_e": ["Cr +0.70"], "dipole_D": 0.34, "symmetry_number": 2}, "N2H4": {"spin": "singlet", "reacting_bonds": ["H–N 1.02 Å, order 0.99"], "dipole_D": 2.04, "symmetry_number": 2}, "CrO(NH2NH)(OH)Cl2": {"search": "This form is from a further search, which left its closed shell free to open. It's 97 kJ/mol under the first search's in ωB97M-V, from which the path was sought.", "spin": "singlet", "other_spins_over_it_kJ_mol": {"triplet": {"ωB97M-V": 2.8, "PW6B95-D3(BJ)": 2.2, "PBE0-D3(BJ)": 2.4, "r²SCAN-D4": 1.5}}, "reacting_bonds": ["Cr–N 2.03 Å, order 0.56; summed over that group's 2 donor atoms, 0.59", "H–O 0.97 Å, order 0.94"], "charges_e": ["Cr +0.63"], "dipole_D": 7.43, "symmetry_number": 1}}, "the_parted_bond_in_the_product": "H–N 3.41 Å, order 0.00", "reaction_enthalpy_at_298_K_kJ_mol": {"ωB97M-V": -135.3, "PW6B95-D3(BJ)": -130.5, "PBE0-D3(BJ)": -132.3, "r²SCAN-D4": -92.3, "range": "43.0 kJ/mol, 35% of their mean size", "signs": "agree"}, "of_which_zero_point_kJ_mol": 0.6, "reaction_entropy_at_298_K_J_mol_K": -156.1, "ωB97M-V_reaction_free_energy_at_1_bar_kJ_mol": {"100 °C": -76.8, "200 °C": -61.3, "300 °C": -46.1, "400 °C": -31.2}, "paths": [{"whole_spin": "singlet", "tries": 208, "path": "The lowest found, which DFT didn't confirm whole, so it has no rate. A lower one may exist.", "stages": [{"no_saddle_in_DFT": "The potential has one between the reactants' complex and the product. DFT converged one from it, but its descents didn't reach those minima.", "electronic_energy_of_the_potentials_saddle_over_the_free_reactants_kJ_mol": {"ωB97M-V": 40.8, "PW6B95-D3(BJ)": 37.6, "PBE0-D3(BJ)": 30.9, "r²SCAN-D4": 50.3, "range": "19.4 kJ/mol, 49% of their mean size", "signs": "agree"}}]}], "doubts": ["Some of these results are doubtful; see the notes after them."], "notes_on_the_results": {"doubts": ["CrO(NH2NH)(OH)Cl2 mixes spins (⟨S²⟩ is 1.06 in ωB97M-V, for 0), so one determinant describes it poorly, and nothing was projected out.", "CrO(NH2NH)(OH)Cl2 is taken as an open shell, in which its ligands have given the metal an electron. Exact exchange favours that. "]}, "run_times": ["search over shapes, conformers and spins, with the learned potential OrbMol-v2, 3 runs (5 to 11 atoms): 16 to 43 s each on 4 vCPUs (AMD EPYC, Intel Xeon).", "ωB97X-D3(BJ) relaxations and vibrations, and single points in four functionals, in PySCF, 5 runs (5 to 11 atoms): 191 to 3,106 s each on 8 vCPUs (AMD EPYC, Intel Xeon).", "ωB97X-D3(BJ) relaxations and vibrations, and single points in four functionals, in PySCF (6 atoms): 35 s on 4 vCPUs (AMD EPYC).", "search for a reaction's path, with the learned potential OrbMol-v2, 2 runs (11 atoms): 245 to 466 s each on 16 vCPUs (AMD EPYC).", "ωB97X-D3(BJ) saddle search and vibrations, and single points in four functionals, in PySCF (11 atoms): 15,135 s on 8 vCPUs (AMD EPYC).", "CCSD(T) in a triple-zeta basis, and MP2 in that and a quadruple-zeta one, in PySCF (5 atoms): 278 s on 8 vCPUs (AMD EPYC).", "CCSD(T) in a triple-zeta basis, and MP2 in that and a quadruple-zeta one, in PySCF (6 atoms): 22 s on 4 vCPUs (AMD EPYC)."]}